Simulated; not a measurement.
{"material": "Fm-3m NaI(100) on P4₂/mnm TiO₂(100)", "family": "junctions of semiconductors and insulators", "design": {"substrate": "TiO2", "film": "NaI", "fit": 1}, "method": "One abrupt interface between two stoichiometric slabs in vacuum, at 0 K, with the film strained to the substrate. Indices are on the axes of each space group's standard setting. Each crystal was relaxed beforehand in r²SCAN+rVV10 in VASP. The learned potential PET-MAD ranked its faces and endings, and with D3 chose the arrangement, and but for magnetic metals and some other magnets set the film's thinning and inner displacements and each slab's far face, which DFT holds as they are. r²SCAN+rVV10 in our DFT code (PAW, 480 eV, dipole correction) relaxed up to 6 Å on each side of the interface, and the same atoms of each slab alone, for up to three pairs of endings. The values are those of the pair with the highest work of separation less the cost of its two cuts, which is the potential's less what the bare slabs gain in DFT. Band edges are those of the unstrained bulk crystals in HSE06, plus any spin–orbit shift from r²SCAN in VASP, lined up by the atoms' potentials in each slab's middle, and followed to the interface along any field there.", "check_against_measurements": {"summary": "The valence offsets were compared with published measurements on 103 pairs, whatever face was measured, and the conduction offsets on 40, many of them derived from measured gaps. They were 0.91 and 0.93 eV off (root mean square). Half of the valence offsets were within 0.38 eV, but 19 missed by over 1 eV, and the worst by 3.9 eV. Sorted afterwards, those with a face that is said to be made neutral by a partly filled plane, or with a warning of a field, did no better than predicting no change, and those with a gap of over 6 eV were about 1.2 eV off. The work and the dipole are unchecked. About a fifth of the library was added after this comparison: most of its magnets, ordered alloys and semimetals, every crystal of over 24 atoms, and those with Pr, Nd or a noble gas.", "properties": {"valence offset": {"bar": "missed, with a mean error in a change of 0.92 eV, against a bar of 0.35 and 1.76 for predicting no change", "least_change_taken_as_resolved": "0.95 eV"}, "conduction offset": {"bar": "missed, with a mean error in a change of 0.70 eV, against a bar of 0.35 and 1.42 for predicting no change", "least_change_taken_as_resolved": "0.95 eV"}}}, "known_limit": "Our DFT code often warns that a k-mesh, which is shifted off Γ, lacks the crystal's symmetry. For 107 bulk crystals with that warning, the HSE06 gaps were within 0.1 eV of VASP's. Its effect on the slabs is untested.", "warnings": ["Nothing tests how far the two crystals would react in time, or whether this interface could be grown. Other faces, endings or oxygen contents can give very different values."], "substrate": {"formula": "TiO2", "space_group": "P4_2/mnm", "lattice_lengths_A": [4.587, 4.587, 2.957], "face": "(100)", "cells_in_the_ending": 1, "outer_planes_before_relaxing": "O, Ti at 0.9 Å, O at 1.8 Å, O at 2.3 Å", "on_the_relaxed_bare_face": "each element's outermost atom lies at a depth of 0.0 Å for O and 1.0 Å for Ti", "hse06_gap_eV": 3.37, "r2scan_rvv10_gap_without_spin_orbit_coupling_eV": 2.21, "spin_orbit_coupling_included": false, "bare_ionisation_energy_eV": 8.38, "bare_electron_affinity_eV": 5.0}, "film": {"formula": "NaI", "space_group": "Fm-3m", "lattice_lengths_A": [6.381, 6.381, 6.381], "face": "(100)", "cells_in_the_ending": 1, "outer_planes_before_relaxing": "NaI, NaI at 3.2 Å", "on_the_relaxed_bare_face": "each element's outermost atom lies at a depth of 0.0 Å for I and 0.2 Å for Na", "note": "The lattice lengths are the unstrained crystal's, and the bare levels the strained film's.", "hse06_gap_eV": 4.47, "r2scan_rvv10_gap_without_spin_orbit_coupling_eV": 4.49, "spin_orbit_coupling_included": true, "bare_ionisation_energy_eV": 6.11, "bare_electron_affinity_eV": 1.64}, "fit": "2 cells of NaI(100) on 3 of TiO₂(100), with [011] along [010], in 40.7 Å² and 96 atoms; the film is strained by +1.7% and −1.7% in the plane and +0.3% along its normal", "values": {"valence_offset_eV": 1.78, "conduction_offset_eV": 2.87, "work_of_separation_J_per_m2": 0.45, "shortest_distance_across_A": 2.33, "interface_dipole_eV": -0.49, "alignment": "staggered (type II), with the lower conduction edge in TiO₂ and the higher valence edge in NaI"}, "standard_errors": {}, "definitions": {"valence_offset_eV": "The film's valence edge less the substrate's.", "conduction_offset_eV": "The film's conduction edge less the substrate's.", "work_of_separation_J_per_m2": "The energy to part the interface into two relaxed slabs, with the film still strained.", "shortest_distance_across_A": "The shortest distance between an atom of the substrate and one of the film.", "interface_dipole_eV": "How far joining raises the film's levels against the substrate's, from where a common vacuum level puts them."}, "search": ["the learned potential PET-MAD, with D3's dispersion, relaxed 32 placings, and has a work of separation of 0.57 J/m² for this one", "TiO₂ ends, before relaxing and in one cell of its face, in O, Ti at 0.9 Å, O at 1.8 Å, O at 2.3 Å", "NaI ends, before relaxing and in one cell of its face, in NaI, NaI at 3.2 Å"], "other_endings": [], "bonding": "shortest distance across 2.33 Å (Na–O, the film's atom first); contacts within 1.17 times their covalent radii and 0.7 Å of both atoms' shortest: Na–O 7.4 per nm² at 2.33–2.60 Å, I–Ti 2.5 per nm² at 3.48 Å", "structure": {"cell_A": [[0.0, 4.587, 0.0], [-8.872, 0.0, 0.0], [0.0, 0.0, 50.4]], "symbols": "O Ti O O Ti O O Ti O O Ti O O Ti O O Ti O O Ti O O Ti O O Ti O O Ti O O Ti O O Ti O O Ti O O Ti O O Ti O O Ti O O Ti O O Ti O O Ti O O Ti O O Ti O O Ti O O Ti O O Ti O Na I Na I Na I Na I Na I Na I Na I Na I Na I Na I Na I Na I", "substrate_atoms": 72, "positions_from_the_learned_potential_A": [[-5.92, 1.71, 7.09], [-4.44, 2.21, 8.07], [-5.91, 3.41, 8.85], [-4.44, 1.0, 9.44], [-5.92, 4.55, 10.31], [-4.44, 3.74, 11.21], [-5.91, 1.45, 11.72], [-4.44, 2.29, 12.63], [-5.91, 3.19, 13.52], [-4.44, 0.9, 14.02], [-5.91, 0.0, 14.92], [-4.44, 3.69, 15.82], [-5.91, 1.4, 16.31], [-4.44, 2.29, 17.21], [-5.91, 3.19, 18.11], [-4.44, 0.9, 18.61], [-5.91, 0.0, 19.51], [-4.44, 3.74, 20.42], [-5.93, 1.45, 20.95], [-4.45, 2.27, 21.79], [-5.91, 3.33, 22.72], [-4.46, 1.13, 23.29], [-5.89, 4.52, 24.11], [-4.37, 3.96, 25.0], [-2.96, 1.71, 7.09], [-1.48, 2.21, 8.07], [-2.95, 3.41, 8.85], [-1.48, 1.0, 9.44], [-2.97, 4.55, 10.31], [-1.48, 3.74, 11.21], [-2.96, 1.45, 11.72], [-1.48, 2.29, 12.63], [-2.96, 3.19, 13.52], [-1.48, 0.9, 14.02], [-2.96, 0.0, 14.92], [-1.48, 3.69, 15.82], [-2.96, 1.4, 16.31], [-1.48, 2.29, 17.21], [-2.96, 3.19, 18.11], [-1.48, 0.9, 18.61], [-2.96, 0.0, 19.51], [-1.48, 3.74, 20.42], [-2.96, 1.43, 20.94], [-1.46, 2.27, 21.79], [-2.96, 3.31, 22.63], [-1.46, 1.14, 23.29], [-2.96, 4.54, 23.95], [-1.54, 3.95, 24.99], [-0.0, 1.71, 7.09], [-7.4, 2.21, 8.07], [-8.87, 3.41, 8.85], [-7.39, 1.0, 9.44], [-0.01, 4.55, 10.31], [-7.39, 3.74, 11.21], [-8.87, 1.45, 11.72], [-7.39, 2.29, 12.63], [0.0, 3.19, 13.52], [-7.39, 0.9, 14.02], [0.0, 0.0, 14.92], [-7.39, 3.69, 15.82], [0.0, 1.4, 16.31], [-7.39, 2.29, 17.21], [0.0, 3.19, 18.11], [-7.39, 0.9, 18.61], [0.0, 0.0, 19.51], [-7.39, 3.75, 20.43], [-8.86, 1.45, 20.94], [-7.39, 2.29, 21.87], [-0.0, 3.32, 22.71], [-7.4, 1.12, 23.32], [-0.02, 4.52, 24.1], [-7.4, 3.99, 25.07], [-5.22, 1.49, 43.13], [-7.44, 3.78, 43.31], [-7.44, 3.79, 40.09], [-5.23, 1.49, 40.03], [-5.23, 1.49, 36.87], [-7.45, 3.79, 36.87], [-7.45, 3.79, 33.67], [-5.23, 1.49, 33.67], [-5.21, 1.48, 30.42], [-7.44, 3.79, 30.55], [-7.44, 3.78, 27.39], [-5.28, 1.53, 27.31], [-0.79, 1.49, 43.13], [-3.01, 3.78, 43.31], [-3.0, 3.79, 40.09], [-0.79, 1.49, 40.03], [-0.8, 1.49, 36.87], [-3.01, 3.79, 36.87], [-3.01, 3.79, 33.67], [-0.8, 1.49, 33.67], [-0.79, 1.48, 30.43], [-3.01, 3.78, 30.48], [-3.0, 3.72, 27.11], [-0.73, 1.53, 27.32]], "relaxed_positions_A": [[-5.92, 1.71, 7.09], [-4.44, 2.21, 8.07], [-5.91, 3.41, 8.85], [-4.44, 1.0, 9.44], [-5.92, 4.55, 10.31], [-4.44, 3.74, 11.21], [-5.91, 1.45, 11.72], [-4.44, 2.29, 12.63], [-5.91, 3.19, 13.52], [-4.44, 0.9, 14.02], [-5.91, 0.0, 14.92], [-4.44, 3.69, 15.82], [-5.91, 1.4, 16.31], [-4.44, 2.29, 17.21], [-5.91, 3.19, 18.11], [-4.44, 0.9, 18.61], [-5.91, 0.0, 19.51], [-4.44, 3.72, 20.39], [-5.93, 1.44, 20.94], [-4.45, 2.26, 21.8], [-5.91, 3.32, 22.7], [-4.45, 1.11, 23.28], [-5.89, 4.51, 24.13], [-4.37, 3.89, 24.95], [-2.96, 1.71, 7.09], [-1.48, 2.21, 8.07], [-2.95, 3.41, 8.85], [-1.48, 1.0, 9.44], [-2.97, 4.55, 10.31], [-1.48, 3.74, 11.21], [-2.96, 1.45, 11.72], [-1.48, 2.29, 12.63], [-2.96, 3.19, 13.52], [-1.48, 0.9, 14.02], [-2.96, 0.0, 14.92], [-1.48, 3.69, 15.82], [-2.96, 1.4, 16.31], [-1.48, 2.29, 17.21], [-2.96, 3.19, 18.11], [-1.48, 0.9, 18.61], [-2.96, 0.0, 19.51], [-1.47, 3.72, 20.39], [-2.96, 1.41, 20.93], [-1.46, 2.26, 21.79], [-2.96, 3.31, 22.6], [-1.46, 1.11, 23.28], [-2.96, 4.52, 23.93], [-1.55, 3.89, 24.95], [-0.0, 1.71, 7.09], [-7.4, 2.21, 8.07], [-8.87, 3.41, 8.85], [-7.39, 1.0, 9.44], [-0.01, 4.55, 10.31], [-7.39, 3.74, 11.21], [-8.87, 1.45, 11.72], [-7.39, 2.29, 12.63], [0.0, 3.19, 13.52], [-7.39, 0.9, 14.02], [0.0, 0.0, 14.92], [-7.39, 3.69, 15.82], [0.0, 1.4, 16.31], [-7.39, 2.29, 17.21], [0.0, 3.19, 18.11], [-7.39, 0.9, 18.61], [0.0, 0.0, 19.51], [-7.39, 3.73, 20.4], [-8.86, 1.44, 20.94], [-7.39, 2.28, 21.89], [-0.0, 3.32, 22.69], [-7.39, 1.1, 23.31], [-0.03, 4.51, 24.12], [-7.4, 3.94, 25.05], [-5.21, 1.46, 43.09], [-7.43, 3.75, 43.26], [-7.42, 3.76, 40.05], [-5.21, 1.46, 39.98], [-5.22, 1.46, 36.83], [-7.44, 3.75, 36.83], [-7.44, 3.75, 33.63], [-5.22, 1.46, 33.63], [-5.21, 1.45, 30.42], [-7.43, 3.75, 30.49], [-7.43, 3.73, 27.38], [-5.3, 1.47, 27.19], [-0.77, 1.46, 43.09], [-2.99, 3.75, 43.26], [-2.99, 3.76, 40.05], [-0.78, 1.46, 39.98], [-0.78, 1.46, 36.83], [-3.0, 3.75, 36.83], [-3.0, 3.75, 33.63], [-0.78, 1.46, 33.63], [-0.79, 1.45, 30.43], [-3.0, 3.74, 30.36], [-2.99, 3.67, 27.09], [-0.7, 1.47, 27.21]], "largest_force_eV_per_A": 0.044}, "run_times": ["structure search with the learned potential PET-MAD and D3 (96 atoms): 98 s on 16 vCPUs (AMD EPYC).", "r²SCAN+rVV10 potentials and edges of a bulk crystal in our DFT code, 2 runs (2 to 6 atoms): 4 to 7 s each on 16 vCPUs (AMD EPYC, Intel Xeon).", "HSE06 band edges of a bulk crystal in our DFT code, 2 runs (2 to 6 atoms): 5 to 6 s each on 16 vCPUs (AMD EPYC).", "r²SCAN+rVV10 relaxation of a slab in our DFT code, 3 runs (24 to 96 atoms): 28 to 162 s each on 16 vCPUs (AMD EPYC).", "r²SCAN+rVV10 single point of a slab in our DFT code, 3 runs (24 to 96 atoms): 15 to 90 s each on 16 vCPUs (AMD EPYC, Intel Xeon)."]}